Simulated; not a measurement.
{"formula": "Cs2CaNb2O7", "space_group": "I4/mmm", "property": "band gap", "method": {"name": "HSE06, without phonons or spin–orbit coupling, but for the values that name the coupling", "program": "dft", "known_error": "In our tests on 25 oxides of early transition metals to which it gave 2 to 4 eV, HSE06 missed the measured gap, mostly an edge of absorption, by 0.4 eV on average, and was usually too wide."}, "notes": ["Coordinates of k are in the reciprocal axes of the conventional cell."], "structure": {"cell": {"a": 4.009, "c": 23.957}, "sites": [["Cs", "4e", 0, 0, 0.19], ["Ca", "2a", 0, 0, 0], ["Nb", "4e", 0, 0, 0.415], ["O", "2b", 0, 0, 0.5], ["O", "4e", 0, 0, 0.3376], ["O", "8g", 0, 0.5, 0.0764]], "relaxed_in": "r²SCAN", "starting_structure": "a guess, made by putting other elements into a structure that a learned potential had relaxed, and scaling its cell"}, "values": {"band_gap_eV": 2.89, "gap_type": "indirect", "valence_top_at": "zone-boundary point k = (0.5, 0.5, 0)", "conduction_bottom_at": "Γ", "least_direct_gap_eV": 3.57, "least_direct_gap_at": "zone-boundary point k = (0, 0, 1)", "band_gap_with_spin_orbit_eV": 2.89}, "ground_state": {"method": "r²SCAN", "program": "dft", "energy_above_hull_meV_per_atom": 38, "band_gap_eV": 1.94, "magnetic_order": "none"}, "notes_on_the_results": {"notes": ["Spin–orbit coupling doesn't change the gap in r²SCAN on this structure, and so is taken not to change HSE06's."]}, "run_times": {"this_property": ["HSE06 single point with band energies (12 atoms, 49 k-points, bands at 4 k-points): 12 s on 16 vCPUs (Intel Xeon).", "r²SCAN+SOC single point with band energies (12 atoms, 49 k-points, with a search for the band edges over many further k-points): 13 s on 16 vCPUs (Intel Xeon).", "Together these used 6.7 vCPU-minutes.", "Of these, the runs added for a study of the band edges with spin–orbit coupling (methods run: r²SCAN+SOC) used 3.5 vCPU-minutes.", "A calculation may also rest on runs that weren't added for it."]}}